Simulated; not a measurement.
{"formula": "RaMoO4", "space_group": "I4_1/a", "property": "orbital make-up of the electronic states", "method": {"name": "r²SCAN, with Löwdin's projections of the states", "program": "our DFT code", "known_error": "In our tests on 61 crystals, our DFT code and VASP agreed within 0.05 eV on a centre and 1 point on a share nine times in ten, but another choice of orbitals often changes a share by 10 to 60% of itself, and typically moves a centre by 0.1 eV, or by 0.3 for an early metal's d and 0.7 for a metal's p."}, "notes": ["Our DFT code projects the states on free atoms' orbitals, made orthogonal by Löwdin's method, and our own script averages over energy, so counts and shares are approximate.", "A shell's centre is the mean energy of the middle 80% of its filled states, over all its element's atoms, and its marks are the means around their 10% and 90% points. Its count includes its share of the bonds, so a formally empty shell has one too.", "What a shell has below the lowest energy that is counted, as in the 2s bands of N, O and F, is left out, so its count can be short.", "Energies are from the valence-band top, and states are counted down to −12 eV. A shell may have gaps between its marks, so its centre is a mean and needn't be a level. Weight in a distant band can pull a mark far out, and the centre too.", "The shares of the highest filled and the lowest empty state are means over any states that are degenerate with them. Those within 0.3 eV can differ, since a flatter band nearby can outweigh that state.", "The rest of the states lies in shells that aren't named, such as most elements' outer s, or in no orbital, as between the atoms. Most metals' empty p shells aren't projected on, so their neighbours' counts and shares take in part of that weight.", "The empty d shell of Ra is projected on for the shares, and not for the counts.", "The d shell of Ra is wide enough to take in part of the neighbours' states, so its weight in the filled states can be too high.", "The values leave out spin–orbit coupling.", "The remaining notes are on the crystal's structure and ground state.", "Nearly all the compounds of Ra from which the hull is built are copies of like elements' compounds, so a missing competing phase is likelier than usual.", "In a wide-gap oxide of Ti, V, Nb, Ta, Mo or W, the gap in r²SCAN is typically 0 to 15% below the measured edge of absorption, by our tests."], "structure": {"origin_choice": 2, "cell": {"a": 5.707, "c": 13.19}, "sites": [["Ra", "4a", 0, 0.25, 0.125], ["Mo", "4b", 0, 0.25, 0.625], ["O", "16f", 0.1101, 0.0177, 0.7003]], "relaxed_in": "r²SCAN", "starting_structure": "a guess, made by putting other elements into another crystal's structure, with its cell estimated from like compounds, by learned potentials and a fit to DFT's volumes"}, "values": {"filled_shells": {"Mo 4d": {"electrons_per_atom": 3.4, "centre_eV": -3.18, "lower_mark_eV": -3.6, "upper_mark_eV": -2.8}, "O 2p": {"electrons_per_atom": 4.9, "centre_eV": -1.52, "lower_mark_eV": -3.4, "upper_mark_eV": -0.2}}, "shares_within_0.3_eV_of_the_valence_band_top_percent": {"O 2p": 97, "Ra 6d": 1, "the rest": 3}, "shares_within_0.3_eV_of_the_conduction_band_bottom_percent": {"Mo 4d": 56, "O 2p": 31, "Ra 6d": 8, "the rest": 5}, "shares_of_the_highest_filled_state_percent": {"O 2p": 98, "the rest": 2}, "shares_of_the_lowest_empty_state_percent": {"Mo 4d": 57, "O 2p": 24, "Ra 6d": 9, "the rest": 10}}, "ground_state": {"method": "r²SCAN", "program": "our DFT code", "energy_above_hull_meV_per_atom": 0, "magnetic_order": "none"}, "run_times": {"this_property": ["Our DFT code, r²SCAN single point with density of states, 2 runs (12 atoms, 5×5×5 k-mesh, 11×11×11 k-mesh for the density of states): 13 to 26 s each on 16 vCPUs.", "Of these, the runs added for the analysis of the shells (methods run: r²SCAN) used 3.5 vCPU-minutes.", "Of these, the runs added for the analysis of the band edges (methods run: r²SCAN) used 6.9 vCPU-minutes.", "A calculation may also rest on runs that weren't added for it."]}}